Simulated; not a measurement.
{"series": "Co clusters on α-cristobalite SiO₂(101) with 4.9 F per nm²", "what_changes": "the number of atoms", "about": "These values are gathered from the members' own records, and the series may have further members that aren't given here. A pair of members is compared in the methods that have both. The methods disagree on it if two put it in opposite orders, each by more than any stated margin, and it's otherwise too close to tell if one is within that margin. Signs are counted likewise. A percentage is null where the mean size is within the margin. Agreement between methods doesn't show that they're right.", "quantities": [{"quantity": "heaped less flat, for the whole cluster (positive if flat is lower), in eV", "methods_and_checks": ["Slab DFT in our DFT code, on the lowest flat and heaped clusters that a search with learned potentials and DFT found. Each semilocal method relaxed those, and any hybrid's or VASP's values are single points. A positive binding is a gain. One that breaks or much stretches a bond of the slab counts as reacted, and is used only where no other was found, or where most clusters react. A cluster is heaped if an atom sits on top of others, or stands over 1.2 Å above one and clearly further from the slab, so an upright one counts. Any other is called flat, and can be tilted, puckered or even three-dimensional. Either may be a saddle. This method missed our own marks against measurements. In r²SCAN+rVV10, dimers' binding on metals had a median error of 47% (0.09 eV; always guessing the measured median gives 34%), too strong in 6 of 14, with the right sign in 10 of 11 changes over 0.1 eV. Lone atoms' binding, nearly all on metals, had a median error of 26% (0.53 eV; always guessing the measured median gives 15%), too strong in 21 of 26, with the right sign in 48 of 62 changes over 0.1 eV. Whether the flat cluster of six is the lower gave the observed wetting in 50 of 59 pairs, and wrongly said 'wets' in 9 and 'does not wet' in 0, while guessing that metals alone are wetted gets 50. No nitride, silica or passivated face was among these. The search can miss a form's lowest cluster, and the slab, its mesh or a sheet's cell can be too small. A search of twice the effort from another seed, on 25 random pairs whose surface mostly stays intact, ended over 0.1 eV lower for 8 of 129 structures and as much higher for 1 (by at most 1.2 eV, or 11% of that one's binding against free atoms). It found 6 forms that the first hadn't, and missed 3. With a denser mesh (and a metal one layer thicker) or a wider sheet, the binding per atom of 12 clusters of four against free atoms moved by at most 0.09 eV (2%). Heaped less flat moved by at most 0.11 eV (10% of its mean size), but for one case whose new search missed the lowest heap, by 2.0 eV."], "members": [{"member": "2 atoms", "note": "Its flat form's atoms differ in height by 1.3 Å, so that form isn't a level layer.", "r²SCAN+rVV10": 0.31, "PBEsol": 0.42, "rev-vdW-DF2": 0.14, "HSE06+D3(BJ)": -0.03}, {"member": "3 atoms", "note": "Its flat form's atoms differ in height by 0.9 Å, so that form isn't a level layer. A reacted structure lies 0.6 eV lower in r²SCAN+rVV10. Its own record lists doubts.", "r²SCAN+rVV10": 0.04, "PBEsol": 0.06, "rev-vdW-DF2": 0.04}, {"member": "4 atoms", "note": "Its flat form's atoms differ in height by 1.1 Å, so that form isn't a level layer. A reacted structure lies 0.5 eV lower in r²SCAN+rVV10. Its own record lists doubts.", "r²SCAN+rVV10": -0.27, "HSE06+D3(BJ)": 0.08}, {"member": "5 atoms", "note": "Its flat form's atoms differ in height by 1.0 Å, so that form isn't a level layer. Its own record lists doubts.", "r²SCAN+rVV10": -1.38}, {"member": "6 atoms", "note": "Its own record lists doubts.", "r²SCAN+rVV10": -2.0, "HSE06+D3(BJ)": -1.49}], "agreement": {"margin": 0.05, "all methods": {"on_each_member's_sign": {"agree": 1, "disagree": 1, "too_close_to_tell": 2}, "on_each_pair's_order": {"agree": 3, "disagree": 1}}, "HSE06+D3(BJ) against r²SCAN+rVV10": {"on_each_member's_sign": {"agree": 1, "disagree": 1, "too_close_to_tell": 1}, "on_each_pair's_order": {"agree": 2, "disagree": 1}, "mean_difference": 0.173, "mean_absolute_difference_as_percent_of_the_mean_size": 46.5, "mean_absolute_difference_in_changes_between_members_as_percent_of_their_mean_size": 36.8}, "PBEsol against r²SCAN+rVV10": {"on_each_member's_sign": {"agree": 1, "disagree": 0, "too_close_to_tell": 1}, "on_each_pair's_order": {"agree": 1, "disagree": 0}, "mean_difference": 0.065, "mean_absolute_difference_as_percent_of_the_mean_size": 37.1, "mean_absolute_difference_in_changes_between_members_as_percent_of_their_mean_size": 33.3}, "rev-vdW-DF2 against r²SCAN+rVV10": {"on_each_member's_sign": {"agree": 1, "disagree": 0, "too_close_to_tell": 1}, "on_each_pair's_order": {"agree": 1, "disagree": 0}, "mean_difference": -0.085, "mean_absolute_difference_as_percent_of_the_mean_size": 48.6, "mean_absolute_difference_in_changes_between_members_as_percent_of_their_mean_size": 63.0}}}, {"quantity": "binding of the last atom, against a lone adatom, in eV", "methods_and_checks": ["Slab DFT in our DFT code, on the lowest flat and heaped clusters that a search with learned potentials and DFT found. Each semilocal method relaxed those, and any hybrid's or VASP's values are single points. A positive binding is a gain. One that breaks or much stretches a bond of the slab counts as reacted, and is used only where no other was found, or where most clusters react. A cluster is heaped if an atom sits on top of others, or stands over 1.2 Å above one and clearly further from the slab, so an upright one counts. Any other is called flat, and can be tilted, puckered or even three-dimensional. Either may be a saddle. This method missed our own marks against measurements. In r²SCAN+rVV10, dimers' binding on metals had a median error of 47% (0.09 eV; always guessing the measured median gives 34%), too strong in 6 of 14, with the right sign in 10 of 11 changes over 0.1 eV. Lone atoms' binding, nearly all on metals, had a median error of 26% (0.53 eV; always guessing the measured median gives 15%), too strong in 21 of 26, with the right sign in 48 of 62 changes over 0.1 eV. Whether the flat cluster of six is the lower gave the observed wetting in 50 of 59 pairs, and wrongly said 'wets' in 9 and 'does not wet' in 0, while guessing that metals alone are wetted gets 50. No nitride, silica or passivated face was among these. The search can miss a form's lowest cluster, and the slab, its mesh or a sheet's cell can be too small. A search of twice the effort from another seed, on 25 random pairs whose surface mostly stays intact, ended over 0.1 eV lower for 8 of 129 structures and as much higher for 1 (by at most 1.2 eV, or 11% of that one's binding against free atoms). It found 6 forms that the first hadn't, and missed 3. With a denser mesh (and a metal one layer thicker) or a wider sheet, the binding per atom of 12 clusters of four against free atoms moved by at most 0.09 eV (2%). Heaped less flat moved by at most 0.11 eV (10% of its mean size), but for one case whose new search missed the lowest heap, by 2.0 eV."], "members": [{"member": "2 atoms", "note": "Its flat form's atoms differ in height by 1.3 Å, so that form isn't a level layer.", "r²SCAN+rVV10": 2.32, "PBEsol": 3.63, "rev-vdW-DF2": 2.88, "HSE06+D3(BJ)": 1.51}, {"member": "3 atoms", "note": "Its flat form's atoms differ in height by 0.9 Å, so that form isn't a level layer. A reacted structure lies 0.6 eV lower in r²SCAN+rVV10. Its own record lists doubts.", "r²SCAN+rVV10": 2.32, "PBEsol": 3.4, "rev-vdW-DF2": 2.94}, {"member": "4 atoms", "note": "Its flat form's atoms differ in height by 1.1 Å, so that form isn't a level layer. A reacted structure lies 0.5 eV lower in r²SCAN+rVV10. Its own record lists doubts.", "r²SCAN+rVV10": 2.81, "PBEsol": 3.75, "rev-vdW-DF2": 3.01}, {"member": "5 atoms", "note": "Its flat form's atoms differ in height by 1.0 Å, so that form isn't a level layer. Its own record lists doubts.", "r²SCAN+rVV10": 3.06, "PBEsol": 3.75, "rev-vdW-DF2": 3.4}, {"member": "6 atoms", "note": "Its own record lists doubts.", "r²SCAN+rVV10": 3.23, "PBEsol": 4.75, "rev-vdW-DF2": 4.12}], "agreement": {"margin": 0.05, "all methods": {"on_each_member's_sign": {"agree": 5, "disagree": 0}, "on_each_pair's_order": {"agree": 8, "disagree": 1, "too_close_to_tell": 1}}, "PBEsol against r²SCAN+rVV10": {"on_each_member's_sign": {"agree": 5, "disagree": 0}, "on_each_pair's_order": {"agree": 8, "disagree": 0, "too_close_to_tell": 2}, "mean_difference": 1.11, "mean_absolute_difference_as_percent_of_the_mean_size": 40.3, "mean_absolute_difference_in_changes_between_members_as_percent_of_their_mean_size": 79.3}, "rev-vdW-DF2 against r²SCAN+rVV10": {"on_each_member's_sign": {"agree": 5, "disagree": 0}, "on_each_pair's_order": {"agree": 9, "disagree": 0, "too_close_to_tell": 1}, "mean_difference": 0.522, "mean_absolute_difference_as_percent_of_the_mean_size": 19.0, "mean_absolute_difference_in_changes_between_members_as_percent_of_their_mean_size": 64.8}}}, {"quantity": "energy per atom over the bulk metal, in eV", "methods_and_checks": ["Slab DFT in our DFT code, on the lowest flat and heaped clusters that a search with learned potentials and DFT found. Each semilocal method relaxed those, and any hybrid's or VASP's values are single points. A positive binding is a gain. One that breaks or much stretches a bond of the slab counts as reacted, and is used only where no other was found, or where most clusters react. A cluster is heaped if an atom sits on top of others, or stands over 1.2 Å above one and clearly further from the slab, so an upright one counts. Any other is called flat, and can be tilted, puckered or even three-dimensional. Either may be a saddle. This method missed our own marks against measurements. In r²SCAN+rVV10, dimers' binding on metals had a median error of 47% (0.09 eV; always guessing the measured median gives 34%), too strong in 6 of 14, with the right sign in 10 of 11 changes over 0.1 eV. Lone atoms' binding, nearly all on metals, had a median error of 26% (0.53 eV; always guessing the measured median gives 15%), too strong in 21 of 26, with the right sign in 48 of 62 changes over 0.1 eV. Whether the flat cluster of six is the lower gave the observed wetting in 50 of 59 pairs, and wrongly said 'wets' in 9 and 'does not wet' in 0, while guessing that metals alone are wetted gets 50. No nitride, silica or passivated face was among these. The search can miss a form's lowest cluster, and the slab, its mesh or a sheet's cell can be too small. A search of twice the effort from another seed, on 25 random pairs whose surface mostly stays intact, ended over 0.1 eV lower for 8 of 129 structures and as much higher for 1 (by at most 1.2 eV, or 11% of that one's binding against free atoms). It found 6 forms that the first hadn't, and missed 3. With a denser mesh (and a metal one layer thicker) or a wider sheet, the binding per atom of 12 clusters of four against free atoms moved by at most 0.09 eV (2%). Heaped less flat moved by at most 0.11 eV (10% of its mean size), but for one case whose new search missed the lowest heap, by 2.0 eV."], "members": [{"member": "2 atoms", "note": "Its flat form's atoms differ in height by 1.3 Å, so that form isn't a level layer.", "r²SCAN+rVV10": 3.46, "PBEsol": 3.84, "rev-vdW-DF2": 3.58}, {"member": "3 atoms", "note": "Its flat form's atoms differ in height by 0.9 Å, so that form isn't a level layer. A reacted structure lies 0.6 eV lower in r²SCAN+rVV10. Its own record lists doubts.", "r²SCAN+rVV10": 3.07, "PBEsol": 3.31, "rev-vdW-DF2": 3.08}, {"member": "4 atoms", "note": "Its flat form's atoms differ in height by 1.1 Å, so that form isn't a level layer. A reacted structure lies 0.5 eV lower in r²SCAN+rVV10. Its own record lists doubts.", "r²SCAN+rVV10": 2.75, "PBEsol": 2.96, "rev-vdW-DF2": 2.81}, {"member": "5 atoms", "note": "Its flat form's atoms differ in height by 1.0 Å, so that form isn't a level layer. Its own record lists doubts.", "r²SCAN+rVV10": 2.51, "PBEsol": 2.75, "rev-vdW-DF2": 2.58}, {"member": "6 atoms", "note": "Its own record lists doubts.", "r²SCAN+rVV10": 2.32, "PBEsol": 2.44, "rev-vdW-DF2": 2.3}], "agreement": {"margin": 0.04, "all methods": {"on_each_member's_sign": {"agree": 5, "disagree": 0}, "on_each_pair's_order": {"agree": 10, "disagree": 0}}, "PBEsol against r²SCAN+rVV10": {"on_each_member's_sign": {"agree": 5, "disagree": 0}, "on_each_pair's_order": {"agree": 10, "disagree": 0}, "mean_difference": 0.238, "mean_absolute_difference_as_percent_of_the_mean_size": 8.4, "mean_absolute_difference_in_changes_between_members_as_percent_of_their_mean_size": 19.4}, "rev-vdW-DF2 against r²SCAN+rVV10": {"on_each_member's_sign": {"agree": 5, "disagree": 0}, "on_each_pair's_order": {"agree": 10, "disagree": 0}, "mean_difference": 0.048, "mean_absolute_difference_as_percent_of_the_mean_size": 2.0, "mean_absolute_difference_in_changes_between_members_as_percent_of_their_mean_size": 12.0}}}]}